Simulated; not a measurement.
{"material": "Fm-3m Ir(110) on P-3m1 La₂O₃(0001)", "family": "metals on semiconductors and insulators", "design": {"substrate": "La2O3", "film": "Ir", "fit": 1}, "method": "One abrupt interface between two stoichiometric slabs in vacuum, at 0 K, with the film strained to the substrate. Each crystal was relaxed beforehand in r²SCAN+rVV10 in VASP. The learned potential PET-MAD ranked its faces and endings, and with D3 chose the arrangement, and but for a ferromagnet set the film's thinning and inner displacements and each slab's far face, which DFT holds as they are. r²SCAN+rVV10 in our DFT code (PAW, 480 eV, dipole correction) relaxed up to 6 Å on each side of the interface, and the same atoms of each slab alone, for up to three pairs of endings. The values are those of the pair with the highest work of separation less what its two cuts cost in the potential. Band edges are those of the unstrained bulk crystals in HSE06, plus any spin–orbit shift from r²SCAN in VASP, lined up by the atoms' potentials in each slab's middle, and followed to the interface along any field there.", "check_against_measurements": {"summary": "The barriers were compared with published measurements on 249 pairs, whatever face was measured and with a pair's two barriers related by its measured gap, and were 0.45 eV off for electrons and 0.53 for holes (root mean square), with the largest misses on wide gaps. Their differences between two substrates under one metal beat predicting none, though for electrons only narrowly without the gaps of over 5 eV, but those between two metals on one substrate didn't: they were 0.44 eV off against 0.38, though 70% of those measured at 0.2 eV or more had the right sign. The works were compared with those of 62 pairs, mostly from liquid drops on ceramics or glass and then raised by 28% (the median by which the solid metals' calculated surface energies exceed their liquids' measured surface tensions), and were 0.76 J/m² too high on average, most of all on nitrides, SiC and diamond, and their differences were worse than predicting none (1.04 against 0.54 J/m²). The dipole is unchecked. Where two metals' barriers were calculated to differ by 0.65 eV or more, the measured difference was typically a third of that, so a ranking of metals is the calculation's, and may not hold in real contacts. The 25 electron barriers that were calculated at 0.6 eV or less, with 1.5 eV or more for holes, were 0.5 eV too low on average. About a fifth of the library was added after this comparison: most of its magnets, ordered alloys and semimetals, every crystal of over 24 atoms, and those with Pr, Nd or a noble gas. Eleven electron barriers with those metals, seven of them Cr's, were then 0.77 eV off, or 0.43 without Cr on BN, which was 2.2 eV too low. Three more were stopped unfinished.", "properties": {"electron barrier": {"bar": "missed, with an error in a change of substrate of 0.63 eV, against a bar of 0.40 and 1.31 for predicting no change", "least_change_taken_as_resolved": "0.65 eV"}, "hole barrier": {"bar": "missed, with an error in a change of substrate of 0.80 eV, against a bar of 0.40 and 1.71 for predicting no change", "least_change_taken_as_resolved": "0.8 eV"}}, "failed": {"a barrier's change between two metals on one substrate": "an error of 0.44 eV, against a bar of 0.40 and 0.38 for predicting no change", "work of separation": "an error in a change of 1.04 J/m², against a bar of 0.45 and 0.54 for predicting no change"}}, "known_limit": "Against measurements of liquid metals on crystals with a gap, this method's works of separation did worse than predicting no change. They are those of ideal, clean faces, and can be many times the measured ones, above all on diamond, SiC and nitrides.", "warnings": ["Nothing tests whether the two crystals would react, or whether this interface could be grown. Other faces, endings or oxygen contents can give very different values."], "substrate": {"formula": "La2O3", "space_group": "P-3m1", "lattice_lengths_A": [3.924, 3.924, 6.077], "face": "(0001)", "cells_in_the_ending": 1, "outer_planes_before_relaxing": "O, La at 0.7 Å, O at 2.1 Å", "hse06_gap_eV": 5.27, "spin_orbit_coupling_included": true, "bare_ionisation_energy_eV": 6.37, "bare_electron_affinity_eV": 1.09}, "film": {"formula": "Ir", "space_group": "Fm-3m", "lattice_lengths_A": [3.833, 3.833, 3.833], "face": "(110)", "cells_in_the_ending": 1, "outer_planes_before_relaxing": "Ir, Ir at 1.4 Å, Ir at 2.7 Å", "bare_work_function_eV": 5.03}, "fit": "5 cells of Ir(110) on 4 of La₂O₃(0001), with [001] along [11-20], in 53.3 Å² and 105 atoms; the film is strained by +2.4% and +0.3% in the plane and −0.6% along its normal", "values": {"electron_barrier_eV": 2.71, "hole_barrier_eV": 2.57, "work_of_separation_J_per_m2": 1.76, "shortest_distance_across_A": 2.06, "interface_dipole_eV": 1.23}, "standard_errors": {}, "definitions": {"electron_barrier_eV": "The substrate's conduction edge less the Fermi level.", "hole_barrier_eV": "The Fermi level less the substrate's valence edge.", "work_of_separation_J_per_m2": "The energy to part the interface into two relaxed slabs, with the film still strained.", "shortest_distance_across_A": "The shortest distance between an atom of the substrate and one of the film.", "interface_dipole_eV": "How far joining raises the film's levels against the substrate's, from where a common vacuum level puts them."}, "search": ["the learned potential PET-MAD, with D3's dispersion, relaxed 32 placings, and has a work of separation of 1.73 J/m² for this one", "La₂O₃ ends, before relaxing and in one cell of its face, in O, La at 0.7 Å, O at 2.1 Å"], "other_endings": [], "bonding": "shortest distance across 2.06 Å (Ir–O, the film's atom first); contacts within 1.17 times their covalent radii and 0.7 Å of both atoms' shortest: Ir–O 5.6 per nm² at 2.06–2.08 Å, Ir–La 3.7 per nm² at 2.92–3.17 Å", "structure": {"cell_A": [[3.924, 0.0, 0.0], [0.0, 13.593, 0.0], [0.0, 0.0, 43.2]], "symbols": "O La O La O O La O La O O La O La O O La O La O O La O La O O La O La O O La O La O O La O La O O La O La O O La O La O O La O La O O La O La O Ir Ir Ir Ir Ir Ir Ir Ir Ir Ir Ir Ir Ir Ir Ir Ir Ir Ir Ir Ir Ir Ir Ir Ir Ir Ir Ir Ir Ir Ir Ir Ir Ir Ir Ir Ir Ir Ir Ir Ir Ir Ir Ir Ir Ir", "substrate_atoms": 60, "positions_from_the_learned_potential_A": [[3.92, 2.26, 7.04], [1.96, 1.13, 7.67], [0.0, 0.01, 9.2], [3.92, 2.26, 10.7], [1.96, 1.13, 11.37], [-0.0, 2.27, 13.13], [1.96, 1.13, 13.79], [0.0, 0.0, 15.28], [-0.0, 2.27, 16.77], [1.96, 1.13, 17.43], [3.89, 2.27, 19.18], [1.92, 1.12, 19.87], [0.0, 13.53, 21.39], [3.86, 2.38, 22.95], [1.88, 1.03, 23.67], [1.96, 5.66, 7.04], [3.92, 4.53, 7.67], [1.96, 3.4, 9.2], [1.96, 5.66, 10.7], [0.0, 4.53, 11.37], [1.96, 5.66, 13.13], [3.92, 4.53, 13.79], [1.96, 3.4, 15.28], [1.96, 5.66, 16.77], [3.92, 4.53, 17.43], [1.96, 5.64, 19.41], [0.0, 4.43, 19.98], [1.82, 2.93, 21.41], [1.8, 5.89, 22.93], [3.77, 4.69, 22.52], [3.92, 9.06, 7.04], [1.96, 7.92, 7.67], [0.0, 6.8, 9.2], [3.92, 9.06, 10.7], [1.96, 7.93, 11.37], [-0.0, 9.06, 13.13], [1.96, 7.93, 13.79], [-0.0, 6.8, 15.28], [-0.0, 9.06, 16.77], [1.96, 7.93, 17.43], [0.02, 9.1, 19.16], [1.98, 7.99, 19.9], [0.04, 7.32, 21.5], [3.83, 9.23, 22.93], [1.89, 8.19, 23.68], [1.96, 12.46, 7.04], [3.92, 11.32, 7.67], [1.96, 10.2, 9.2], [1.96, 12.46, 10.7], [0.0, 11.33, 11.37], [1.96, 12.46, 13.13], [3.92, 11.33, 13.79], [1.96, 10.2, 15.28], [1.96, 12.46, 16.77], [3.92, 11.33, 17.43], [1.98, 12.43, 19.17], [0.02, 11.35, 19.83], [2.07, 10.33, 21.42], [2.16, 12.51, 22.84], [0.23, 11.47, 23.72], [1.19, 8.63, 36.16], [3.15, 9.99, 35.0], [1.19, 8.63, 33.6], [3.15, 9.99, 32.23], [1.19, 8.63, 30.91], [3.14, 10.0, 29.56], [1.2, 8.64, 28.19], [3.13, 9.97, 26.79], [1.2, 8.53, 25.59], [1.19, 11.35, 36.16], [3.15, 12.71, 35.0], [1.19, 11.35, 33.6], [3.15, 12.71, 32.23], [1.19, 11.35, 30.91], [3.15, 12.7, 29.55], [1.17, 11.35, 28.15], [3.15, 12.72, 26.78], [1.16, 11.34, 25.55], [1.19, 0.47, 36.16], [3.15, 1.83, 35.0], [1.19, 0.47, 33.6], [3.15, 1.83, 32.23], [1.19, 0.47, 30.91], [3.15, 1.81, 29.57], [1.2, 0.45, 28.17], [3.17, 1.85, 26.82], [1.2, 0.57, 25.56], [1.19, 3.19, 36.16], [3.15, 4.55, 35.0], [1.19, 3.19, 33.6], [3.15, 4.55, 32.23], [1.19, 3.19, 30.91], [3.15, 4.55, 29.58], [1.19, 3.18, 28.27], [3.16, 4.55, 26.85], [1.19, 3.27, 25.67], [1.19, 5.91, 36.16], [3.15, 7.27, 35.0], [1.19, 5.91, 33.6], [3.15, 7.27, 32.23], [1.19, 5.91, 30.91], [3.16, 7.29, 29.58], [1.21, 5.92, 28.29], [3.19, 7.25, 26.85], [1.19, 5.86, 25.7]], "relaxed_positions_A": [[3.92, 2.26, 7.04], [1.96, 1.13, 7.67], [0.0, 0.01, 9.2], [3.92, 2.26, 10.7], [1.96, 1.13, 11.37], [0.0, 2.27, 13.13], [1.96, 1.13, 13.79], [0.0, 0.0, 15.28], [0.0, 2.27, 16.77], [1.96, 1.13, 17.43], [3.9, 2.27, 19.18], [1.93, 1.13, 19.87], [-0.01, 13.59, 21.43], [3.83, 2.34, 22.94], [1.83, 1.01, 23.69], [1.96, 5.66, 7.04], [3.92, 4.53, 7.67], [1.96, 3.4, 9.2], [1.96, 5.66, 10.7], [0.0, 4.53, 11.37], [1.96, 5.66, 13.13], [3.92, 4.53, 13.79], [1.96, 3.4, 15.28], [1.96, 5.66, 16.77], [3.92, 4.53, 17.43], [1.95, 5.64, 19.44], [-0.01, 4.44, 19.99], [1.88, 2.95, 21.41], [1.88, 5.87, 22.9], [3.83, 4.67, 22.54], [3.92, 9.06, 7.04], [1.96, 7.92, 7.67], [0.0, 6.8, 9.2], [3.92, 9.06, 10.7], [1.96, 7.93, 11.37], [0.0, 9.06, 13.13], [1.96, 7.93, 13.79], [0.0, 6.8, 15.28], [0.0, 9.06, 16.77], [1.96, 7.93, 17.43], [0.01, 9.11, 19.18], [1.97, 7.98, 19.9], [-0.0, 7.28, 21.49], [3.85, 9.21, 22.93], [1.9, 8.17, 23.68], [1.96, 12.46, 7.04], [3.92, 11.32, 7.67], [1.96, 10.2, 9.2], [1.96, 12.46, 10.7], [0.0, 11.33, 11.37], [1.96, 12.46, 13.13], [3.92, 11.33, 13.79], [1.96, 10.2, 15.28], [1.96, 12.46, 16.77], [3.92, 11.33, 17.43], [1.98, 12.43, 19.2], [0.03, 11.35, 19.84], [2.04, 10.32, 21.44], [2.18, 12.5, 22.85], [0.25, 11.45, 23.71], [1.21, 8.59, 36.18], [3.17, 9.95, 35.02], [1.21, 8.59, 33.61], [3.17, 9.95, 32.25], [1.21, 8.59, 30.93], [3.16, 9.96, 29.57], [1.21, 8.6, 28.22], [3.13, 9.94, 26.82], [1.22, 8.48, 25.61], [1.21, 11.31, 36.18], [3.17, 12.67, 35.02], [1.21, 11.31, 33.61], [3.17, 12.67, 32.25], [1.21, 11.31, 30.93], [3.16, 12.66, 29.57], [1.19, 11.31, 28.18], [3.17, 12.68, 26.83], [1.17, 11.3, 25.57], [1.21, 0.44, 36.18], [3.17, 1.79, 35.02], [1.21, 0.43, 33.61], [3.17, 1.79, 32.25], [1.21, 0.43, 30.93], [3.17, 1.78, 29.59], [1.22, 0.43, 28.2], [3.17, 1.81, 26.86], [1.21, 0.54, 25.59], [1.21, 3.15, 36.18], [3.17, 4.51, 35.02], [1.21, 3.15, 33.61], [3.17, 4.51, 32.25], [1.21, 3.15, 30.93], [3.17, 4.51, 29.59], [1.2, 3.14, 28.3], [3.17, 4.51, 26.89], [1.2, 3.24, 25.7], [1.21, 5.87, 36.18], [3.17, 7.23, 35.02], [1.21, 5.87, 33.61], [3.17, 7.23, 32.25], [1.21, 5.87, 30.93], [3.17, 7.25, 29.59], [1.22, 5.88, 28.32], [3.19, 7.22, 26.88], [1.2, 5.82, 25.73]], "largest_force_eV_per_A": 0.016}, "run_times": ["structure search with the learned potential PET-MAD and D3 (105 atoms): 123 s on 16 vCPUs (Intel Xeon).", "r²SCAN+rVV10 potentials and edges of a bulk crystal in our DFT code (5 atoms): 6 s on 16 vCPUs (AMD EPYC).", "HSE06 band edges of a bulk crystal in our DFT code (5 atoms): 7 s on 16 vCPUs (AMD EPYC).", "r²SCAN+rVV10 relaxation of a slab in our DFT code, 3 runs (45 to 105 atoms): 51 to 398 s each on 16 vCPUs (AMD EPYC).", "r²SCAN+rVV10 single point of a slab in our DFT code (105 atoms): 162 s on 60 vCPUs (AMD EPYC).", "r²SCAN+rVV10 single point of a slab in our DFT code, 2 runs (45 to 60 atoms): 54 to 76 s each on 16 vCPUs (AMD EPYC)."]}